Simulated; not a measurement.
{"series": "Co clusters on Si(100)-(2×1), with one NH₂ and one H on each dimer, and every NH₂ on the same side of the row", "what_changes": "the number of atoms", "about": "These values are gathered from the members' own records, and the series may have further members that aren't given here. A pair of members is compared in the methods that have both. The methods disagree on it if two put it in opposite orders, each by more than any stated margin, and it's otherwise too close to tell if one is within that margin. Signs are counted likewise. A percentage is null where the mean size is within the margin. Agreement between methods doesn't show that they're right.", "quantities": [{"quantity": "energy per atom over the bulk metal, in eV", "methods_and_checks": ["Slab DFT in our DFT code, on the lowest flat and heaped clusters that a search with learned potentials and DFT found. Each semilocal method relaxed those, and any hybrid's or VASP's values are single points. A positive binding is a gain. One that breaks or much stretches a bond of the slab counts as reacted, and is used only where no other was found, or where most clusters react. A cluster is heaped if an atom sits on top of others, or stands over 1.2 Å above one and clearly further from the slab, so an upright one counts. Any other is called flat, and can be tilted, puckered or even three-dimensional. Either may be a saddle. This method missed our own marks against measurements. In r²SCAN+rVV10, dimers' binding on metals had a median error of 47% (0.09 eV; always guessing the measured median gives 34%), too strong in 6 of 14, with the right sign in 10 of 11 changes over 0.1 eV. Lone atoms' binding, nearly all on metals, had a median error of 26% (0.53 eV; always guessing the measured median gives 15%), too strong in 21 of 26, with the right sign in 48 of 62 changes over 0.1 eV. Whether the flat cluster of six is the lower gave the observed wetting in 50 of 59 pairs, and wrongly said 'wets' in 9 and 'does not wet' in 0, while guessing that metals alone are wetted gets 50. No nitride, silica or passivated face was among these. The search can miss a form's lowest cluster, and the slab, its mesh or a sheet's cell can be too small. A search of twice the effort from another seed, on 25 random pairs whose surface mostly stays intact, ended over 0.1 eV lower for 8 of 129 structures and as much higher for 1 (by at most 1.2 eV, or 11% of that one's binding against free atoms). It found 6 forms that the first hadn't, and missed 3. With a denser mesh (and a metal one layer thicker) or a wider sheet, the binding per atom of 12 clusters of four against free atoms moved by at most 0.09 eV (2%). Heaped less flat moved by at most 0.11 eV (10% of its mean size), but for one case whose new search missed the lowest heap, by 2.0 eV."], "members": [{"member": "2 atoms", "note": "The surface reacts, and a lower structure may well have been missed.", "r²SCAN+rVV10": 1.19, "PBEsol": 0.93, "rev-vdW-DF2": 1.17}, {"member": "3 atoms", "note": "The surface reacts, and a lower structure may well have been missed.", "r²SCAN+rVV10": 1.1, "PBEsol": 0.63, "rev-vdW-DF2": 0.91}], "agreement": {"margin": 0.04, "all methods": {"on_each_member's_sign": {"agree": 2, "disagree": 0}, "on_each_pair's_order": {"agree": 1, "disagree": 0}}, "PBEsol against r²SCAN+rVV10": {"on_each_member's_sign": {"agree": 2, "disagree": 0}, "on_each_pair's_order": {"agree": 1, "disagree": 0}, "mean_difference": -0.365, "mean_absolute_difference_as_percent_of_the_mean_size": 31.9, "mean_absolute_difference_in_changes_between_members_as_percent_of_their_mean_size": 233.3}, "rev-vdW-DF2 against r²SCAN+rVV10": {"on_each_member's_sign": {"agree": 2, "disagree": 0}, "on_each_pair's_order": {"agree": 1, "disagree": 0}, "mean_difference": -0.105, "mean_absolute_difference_as_percent_of_the_mean_size": 9.2, "mean_absolute_difference_in_changes_between_members_as_percent_of_their_mean_size": 188.9}}}]}